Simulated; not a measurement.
{"material": "A monolayer of PbSe, of SnS's type, with 180° walls", "method": "Plane-wave PAW DFT in VASP, with static nuclei and no spin or spin–orbit coupling, for a free-standing layer. The layer's type of structure is assumed, and it may never have been made in that form. The FFT grids are set by hand, so that compared runs share them, and VASP warns wherever one is under its accurate size.", "definitions": "The layer has two puckered planes, in a rectangular cell of 4 atoms. Its polar shift is the metals' along x (armchair), against the chalcogens that they face across the layer.", "known_errors": ["These walls weren't checked against measurements. Their energy follows the depth of the polar well, which differs widely between the methods."], "notes_on_the_results": {"doubts": ["No result for r²SCAN+rVV10: The layer has no polar well, and so no wall.", "No result for PBEsol: The layer has no polar well, and so no wall.", "No result for LDA: The layer has no polar well, and so no wall."]}, "run_times": ["r²SCAN+rVV10 relaxation in VASP (4 atoms): 518 s on 16 vCPUs (AMD EPYC).", "r²SCAN+rVV10 relaxation in VASP, 2 runs (4 atoms): 96 to 660 s each on 8 vCPUs (AMD EPYC).", "PBEsol relaxation in VASP, 2 runs (4 atoms): 57 to 396 s each on 8 vCPUs (AMD EPYC).", "LDA relaxation in VASP, 2 runs (4 atoms): 52 to 237 s each on 8 vCPUs (AMD EPYC)."]}